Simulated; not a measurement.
{"material": "P4₂/mnm TaO₂(110) on Pnma Sr₃SiO(010)", "family": "metals on semiconductors and insulators", "design": {"substrate": "Sr3SiO", "film": "TaO2", "fit": 1}, "method": "One abrupt interface between two stoichiometric slabs in vacuum, at 0 K, with the film strained to the substrate. Indices are on the axes of each space group's standard setting. Each crystal was relaxed beforehand in r²SCAN+rVV10 in VASP. The learned potential PET-MAD ranked its faces and endings, and with D3 chose the arrangement, and but for magnetic metals and some other magnets set the film's thinning and inner displacements and each slab's far face, which DFT holds as they are. r²SCAN+rVV10 in our DFT code (PAW, 480 eV, dipole correction) relaxed up to 6 Å on each side of the interface, and the same atoms of each slab alone, for up to three pairs of endings. The values are those of the pair with the highest work of separation less the cost of its two cuts, which is the potential's less what the bare slabs gain in DFT. That pair's bare film is then compared, by its shape, with a table, made once beforehand, of the substrates that this library's calculations relaxed for the same cut of its face. Here the most like of them lies clearly above the lowest in a cell that tiles this one, of those with no more paired anions. So the film is also started from that lowest slab, strained to fit, and relaxed and run in the same way as the search's. It ends 0.07 J/m² lower, so the work of separation, the film's bare levels and the dipole are that film's. Band edges are those of the unstrained bulk crystals in HSE06, plus any spin–orbit shift, lined up by the atoms' potentials in each slab's middle, and followed to the interface along any field there. The spin–orbit shifts of Sr₃SiO are from r²SCAN in VASP.", "check_against_measurements": {"summary": "The barriers were compared with published measurements on 249 pairs, whatever face was measured and with a pair's two barriers related by its measured gap, and were 0.45 eV off for electrons and 0.53 for holes (root mean square), with the largest misses on wide gaps. Their differences between two substrates under one metal beat predicting none, though for electrons only narrowly without the gaps of over 5 eV, but those between two metals on one substrate didn't: they were 0.44 eV off against 0.38, though 70% of those measured at 0.2 eV or more had the right sign. The works were compared with those of 62 pairs, mostly from liquid drops on ceramics or glass and then raised by 28% (the median by which the solid metals' calculated surface energies exceed their liquids' measured surface tensions), and were 0.76 J/m² too high on average, most of all on nitrides, SiC and diamond, and their differences were worse than predicting none (1.04 against 0.54 J/m²). The dipole is unchecked. Where two metals' barriers were calculated to differ by 0.65 eV or more, the measured difference was typically a third of that, so a ranking of metals is the calculation's, and may not hold in real contacts. The 25 electron barriers that were calculated at 0.6 eV or less, with 1.5 eV or more for holes, were 0.5 eV too low on average. About a fifth of the library was added after this comparison: most of its magnets, ordered alloys and semimetals, every crystal of over 24 atoms, and those with Pr, Nd or a noble gas. Eleven electron barriers with those metals, seven of them Cr's, were then 0.77 eV off, or 0.43 without Cr on BN, which was 2.2 eV too low. Three more were stopped unfinished.", "properties": {"electron barrier": {"bar": "missed, with an error in a change of substrate of 0.63 eV, against a bar of 0.40 and 1.31 for predicting no change", "least_change_taken_as_resolved": "0.65 eV"}, "hole barrier": {"bar": "missed, with an error in a change of substrate of 0.80 eV, against a bar of 0.40 and 1.71 for predicting no change", "least_change_taken_as_resolved": "0.8 eV"}}, "failed": {"a barrier's change between two metals on one substrate": "an error of 0.44 eV, against a bar of 0.40 and 0.38 for predicting no change", "work of separation": "an error in a change of 1.04 J/m², against a bar of 0.45 and 0.54 for predicting no change"}}, "known_limit": "Against measurements of liquid metals on crystals with a gap, this method's works of separation did worse than predicting no change. They are those of ideal, clean faces, and can be many times the measured ones, above all on diamond, SiC and nitrides.", "warnings": ["Nothing tests how far the two crystals would react in time, or whether this interface could be grown. Other faces, endings or oxygen contents can give very different values."], "caution": "Some of these results are doubtful; see the notes after them.", "substrate": {"formula": "Sr3SiO", "space_group": "Pnma", "lattice_lengths_A": [7.107, 10.057, 7.12], "face": "(010)", "cells_in_the_ending": 1, "outer_planes_before_relaxing": "Sr₂O, Sr₂Si₂ at 2.5 Å (the cut goes through a plane of Sr₄O₂, and leaves it partly filled, with Sr₂O)", "on_the_relaxed_bare_face": "each element's outermost atom lies at a depth of 0.0 Å for O, 0.2 Å for Sr and 2.4 Å for Si", "hse06_gap_eV": 0.68, "r2scan_rvv10_gap_without_spin_orbit_coupling_eV": 0.47, "spin_orbit_coupling_included": true, "bare_ionisation_energy_eV": 2.25, "bare_electron_affinity_eV": 1.57}, "film": {"formula": "TaO2", "space_group": "P4_2/mnm", "lattice_lengths_A": [4.948, 4.948, 2.853], "face": "(110)", "cells_in_the_ending": 1, "outer_planes_before_relaxing": "O, Ta₂O₂ at 1.5 Å", "on_the_relaxed_bare_face": "each element's outermost atom lies at a depth of 0.0 Å for O and 1.2 Å for Ta", "note": "The lattice lengths are the unstrained crystal's, and the bare levels the strained film's.", "bare_work_function_eV": 3.74}, "fit": "5 cells of TaO₂(110) on 2 of Sr₃SiO(010), with [1-10] along [100], in 101.2 Å² and 220 atoms; the film is strained by +1.6% and −0.2% in the plane and +0.1% along its normal", "values": {"electron_barrier_eV": 0.77, "hole_barrier_eV": -0.09, "work_of_separation_J_per_m2": 2.01, "shortest_distance_across_A": 1.9, "interface_dipole_eV": 1.4}, "standard_errors": {"electron_barrier_eV": 0.2, "hole_barrier_eV": 0.2, "interface_dipole_eV": 0.2}, "definitions": {"electron_barrier_eV": "The substrate's conduction edge less the Fermi level.", "hole_barrier_eV": "The Fermi level less the substrate's valence edge.", "work_of_separation_J_per_m2": "The energy to part the interface into two relaxed slabs, with the film still strained.", "shortest_distance_across_A": "The shortest distance between an atom of the substrate and one of the film.", "interface_dipole_eV": "How far joining raises the film's levels against the substrate's, from where a common vacuum level puts them.", "standard_errors": "Rough allowances for tied endings, a field in a slab, charge in r²SCAN's bands or a semimetal's gap on the k-mesh. They aren't statistical, and leave out the method's own error."}, "search": ["the learned potential PET-MAD, with D3's dispersion, relaxed 32 placings, and has a work of separation of 1.96 J/m² for this one, against its own bare slabs", "Sr₃SiO ends, before relaxing and in one cell of its face, in Sr₂O, Sr₂Si₂ at 2.5 Å (the cut goes through a plane of Sr₄O₂, and leaves it partly filled, with Sr₂O)", "TaO₂ ends, before relaxing and in one cell of its face, in O, Ta₂O₂ at 1.5 Å"], "other_endings": [], "bonding": "shortest distance across 1.90 Å (Ta–O, the film's atom first); contacts within 1.17 times their covalent radii and 0.7 Å of both atoms' shortest: Ta–O 2.0 per nm² at 1.90–1.92 Å, O–Sr 14.8 per nm² at 2.42–2.87 Å", "structure": {"cell_A": [[7.107, 0.0, 0.0], [0.0, 14.241, 0.0], [0.0, 0.0, 53.76]], "symbols": "O Sr Sr Sr Sr Si Si Sr Sr O O Sr Sr Sr Sr Si Si Sr Sr O O Sr Sr Sr Sr Si Si Sr Sr O O Sr Sr Sr Sr Si Si Sr Sr O O Sr Sr Sr Sr Si Si Sr Sr O O Sr Sr Sr Sr Si Si Sr Sr O O Sr Sr Sr Sr Si Si Sr Sr O O Sr Sr Sr Sr Si Si Sr Sr O O Sr Sr Sr Sr Si Si Sr Sr O O Sr Sr Sr Sr Si Si Sr Sr O O Ta Ta O O O O Ta Ta O O O O Ta Ta O O O O Ta Ta O O O O Ta Ta O O O O Ta Ta O O O O Ta Ta O O O O Ta Ta O O O O Ta Ta O O O O Ta Ta O O O O Ta Ta O O O O Ta Ta O O O O Ta Ta O O O O Ta Ta O O O O Ta Ta O O O O Ta Ta O O O O Ta Ta O O O O Ta Ta O O O O Ta Ta O O O O Ta Ta O O O", "substrate_atoms": 100, "positions_from_the_learned_potential_A": [[3.63, 3.91, 7.34], [2.03, 5.37, 7.59], [5.49, 5.0, 7.54], [7.01, 0.6, 9.65], [3.47, 2.8, 9.38], [3.83, 6.9, 9.69], [0.22, 3.66, 9.72], [5.52, 5.11, 11.81], [1.99, 5.5, 11.8], [0.02, 0.05, 12.13], [3.57, 3.51, 12.19], [1.6, 1.99, 12.47], [5.12, 1.58, 12.47], [0.04, 6.72, 14.67], [3.6, 3.96, 14.67], [3.44, 0.02, 14.67], [6.99, 3.54, 14.67], [5.15, 1.6, 16.89], [1.6, 1.96, 16.89], [3.55, 3.56, 17.18], [0.0, 0.0, 17.18], [1.95, 5.52, 17.47], [5.51, 5.16, 17.47], [7.06, 0.4, 19.7], [3.51, 3.16, 19.7], [3.67, 7.1, 19.7], [0.12, 3.58, 19.7], [5.51, 5.16, 21.92], [1.95, 5.52, 21.92], [0.0, 0.0, 22.21], [3.55, 3.56, 22.21], [1.6, 1.96, 22.5], [5.15, 1.6, 22.5], [0.04, 6.72, 24.73], [3.6, 3.96, 24.73], [3.44, 0.02, 24.73], [6.99, 3.54, 24.73], [5.19, 1.61, 27.13], [1.55, 1.96, 27.07], [3.54, 3.52, 27.32], [7.11, 0.02, 27.11], [1.91, 5.5, 27.56], [5.44, 5.21, 27.55], [6.91, 0.9, 30.8], [3.42, 3.02, 30.01], [3.73, 7.03, 29.56], [0.14, 3.76, 29.59], [5.5, 5.51, 31.75], [1.84, 5.78, 31.76], [3.59, 4.31, 32.52], [3.63, 11.03, 7.34], [2.03, 12.49, 7.59], [5.49, 12.12, 7.54], [7.01, 7.72, 9.65], [3.47, 9.92, 9.38], [3.83, 14.02, 9.69], [0.22, 10.78, 9.72], [5.52, 12.23, 11.81], [1.99, 12.62, 11.8], [0.02, 7.17, 12.13], [3.57, 10.63, 12.19], [1.6, 9.11, 12.47], [5.12, 8.7, 12.47], [0.04, 13.84, 14.67], [3.6, 11.08, 14.67], [3.44, 7.15, 14.67], [6.99, 10.66, 14.67], [5.15, 8.72, 16.89], [1.6, 9.08, 16.89], [3.55, 10.68, 17.18], [0.0, 7.12, 17.18], [1.95, 12.64, 17.47], [5.51, 12.28, 17.47], [7.06, 7.52, 19.7], [3.51, 10.28, 19.7], [3.67, 14.22, 19.7], [0.12, 10.71, 19.7], [5.51, 12.28, 21.92], [1.95, 12.64, 21.92], [0.0, 7.12, 22.21], [3.55, 10.68, 22.21], [1.6, 9.08, 22.5], [5.15, 8.72, 22.5], [0.04, 13.84, 24.73], [3.6, 11.08, 24.73], [3.44, 7.15, 24.73], [6.99, 10.66, 24.73], [5.21, 8.8, 26.9], [1.62, 9.09, 26.87], [3.56, 10.66, 27.24], [0.0, 7.19, 27.23], [1.92, 12.7, 27.64], [5.47, 12.4, 27.62], [7.0, 7.81, 29.78], [3.41, 9.95, 29.76], [3.75, 14.1, 29.86], [0.2, 10.7, 29.37], [5.56, 11.75, 31.71], [1.88, 12.11, 31.74], [3.6, 10.46, 32.4], [3.65, 13.25, 46.42], [0.11, 13.24, 44.86], [3.68, 0.43, 45.16], [5.78, 0.43, 45.29], [1.55, 0.43, 45.27], [3.66, 13.25, 43.68], [0.07, 13.25, 43.01], [3.64, 13.25, 41.54], [0.08, 0.43, 41.47], [2.1, 0.43, 41.6], [5.17, 0.43, 41.58], [0.09, 13.25, 40.02], [3.64, 13.25, 39.52], [0.09, 13.15, 38.01], [3.64, 0.51, 38.13], [5.69, 0.45, 38.04], [1.59, 0.45, 38.04], [3.63, 13.27, 36.65], [0.1, 13.32, 36.04], [3.67, 13.3, 34.79], [0.11, 0.34, 34.42], [2.25, 0.38, 34.18], [5.08, 0.38, 34.22], [0.06, 13.24, 32.83], [3.65, 1.85, 46.42], [0.11, 1.85, 44.86], [3.68, 3.28, 45.16], [5.78, 3.27, 45.29], [1.55, 3.27, 45.27], [3.66, 1.86, 43.68], [0.07, 1.86, 43.01], [3.64, 1.86, 41.54], [0.08, 3.28, 41.47], [2.1, 3.28, 41.6], [5.17, 3.28, 41.58], [0.09, 1.86, 40.02], [3.64, 1.86, 39.52], [0.08, 1.91, 37.98], [3.64, 3.31, 37.99], [5.65, 3.26, 37.98], [1.63, 3.25, 37.97], [3.65, 1.79, 36.53], [0.08, 1.77, 35.98], [3.66, 1.83, 34.66], [0.1, 3.11, 34.44], [2.09, 3.17, 34.58], [5.2, 3.2, 34.53], [0.07, 1.85, 32.99], [3.65, 4.7, 46.42], [0.11, 4.7, 44.86], [3.68, 6.13, 45.16], [5.78, 6.12, 45.29], [1.55, 6.12, 45.27], [3.66, 4.7, 43.68], [0.07, 4.71, 43.01], [3.64, 4.71, 41.54], [0.08, 6.13, 41.47], [2.1, 6.13, 41.6], [5.17, 6.13, 41.58], [0.09, 4.71, 40.02], [3.64, 4.71, 39.52], [0.09, 4.7, 37.93], [3.64, 6.02, 38.04], [5.65, 6.14, 38.0], [1.64, 6.14, 37.99], [3.64, 4.75, 36.45], [0.09, 4.68, 35.94], [3.63, 4.5, 34.45], [0.08, 6.23, 34.53], [2.22, 6.13, 34.33], [5.08, 6.11, 34.31], [0.14, 4.65, 33.25], [3.65, 7.55, 46.42], [0.11, 7.54, 44.86], [3.68, 8.98, 45.16], [5.78, 8.97, 45.29], [1.55, 8.97, 45.27], [3.66, 7.55, 43.68], [0.07, 7.56, 43.01], [3.64, 7.55, 41.54], [0.08, 8.98, 41.47], [2.1, 8.98, 41.6], [5.17, 8.98, 41.58], [0.09, 7.55, 40.02], [3.64, 7.55, 39.52], [0.09, 7.46, 38.0], [3.64, 9.04, 38.0], [5.7, 8.97, 37.99], [1.58, 8.97, 37.99], [3.65, 7.53, 36.56], [0.08, 7.63, 36.02], [3.66, 7.61, 34.69], [0.09, 8.85, 34.37], [2.09, 8.89, 34.39], [5.19, 8.92, 34.35], [0.09, 7.39, 32.8], [3.65, 10.4, 46.42], [0.11, 10.39, 44.86], [3.68, 11.82, 45.16], [5.78, 11.82, 45.29], [1.55, 11.82, 45.27], [3.66, 10.4, 43.68], [0.07, 10.4, 43.01], [3.64, 10.4, 41.54], [0.08, 11.83, 41.47], [2.1, 11.82, 41.6], [5.17, 11.82, 41.58], [0.09, 10.4, 40.02], [3.64, 10.4, 39.52], [0.09, 10.46, 37.92], [3.64, 11.65, 37.99], [5.62, 11.83, 37.98], [1.66, 11.83, 37.98], [3.64, 10.4, 36.37], [0.09, 10.41, 35.88], [3.63, 10.24, 34.31], [0.1, 11.95, 34.51], [2.21, 11.93, 34.38], [5.09, 11.91, 34.37], [0.12, 10.5, 33.16]], "relaxed_positions_A": [[3.63, 3.91, 7.34], [2.03, 5.37, 7.59], [5.49, 5.0, 7.54], [7.01, 0.6, 9.65], [3.47, 2.8, 9.38], [3.83, 6.9, 9.69], [0.22, 3.66, 9.72], [5.52, 5.11, 11.81], [1.99, 5.5, 11.8], [0.02, 0.05, 12.13], [3.57, 3.51, 12.19], [1.6, 1.99, 12.47], [5.12, 1.58, 12.47], [0.04, 6.72, 14.67], [3.6, 3.96, 14.67], [3.44, 0.02, 14.67], [6.99, 3.54, 14.67], [5.15, 1.6, 16.89], [1.6, 1.96, 16.89], [3.55, 3.56, 17.18], [0.0, 0.0, 17.18], [1.95, 5.52, 17.47], [5.51, 5.16, 17.47], [7.06, 0.4, 19.7], [3.51, 3.16, 19.7], [3.67, 7.1, 19.7], [0.12, 3.58, 19.7], [5.51, 5.16, 21.92], [1.95, 5.52, 21.92], [0.0, 0.0, 22.21], [3.55, 3.56, 22.21], [1.6, 1.96, 22.5], [5.15, 1.6, 22.5], [0.04, 6.72, 24.73], [3.6, 3.96, 24.73], [3.44, 0.02, 24.73], [6.99, 3.54, 24.73], [5.33, 1.76, 27.03], [1.62, 1.88, 27.0], [3.53, 3.49, 27.29], [7.09, -0.0, 27.11], [1.8, 5.4, 27.49], [5.35, 5.31, 27.49], [7.05, 0.81, 30.77], [3.49, 2.95, 29.92], [3.59, 6.97, 29.52], [0.02, 3.63, 29.45], [5.4, 5.46, 31.55], [1.73, 5.54, 31.56], [3.54, 4.14, 32.29], [3.63, 11.03, 7.34], [2.03, 12.49, 7.59], [5.49, 12.12, 7.54], [7.01, 7.72, 9.65], [3.47, 9.92, 9.38], [3.83, 14.02, 9.69], [0.22, 10.78, 9.72], [5.52, 12.23, 11.81], [1.99, 12.62, 11.8], [0.02, 7.17, 12.13], [3.57, 10.63, 12.19], [1.6, 9.11, 12.47], [5.12, 8.7, 12.47], [0.04, 13.84, 14.67], [3.6, 11.08, 14.67], [3.44, 7.15, 14.67], [6.99, 10.66, 14.67], [5.15, 8.72, 16.89], [1.6, 9.08, 16.89], [3.55, 10.68, 17.18], [0.0, 7.12, 17.18], [1.95, 12.64, 17.47], [5.51, 12.28, 17.47], [7.06, 7.52, 19.7], [3.51, 10.28, 19.7], [3.67, 14.22, 19.7], [0.12, 10.71, 19.7], [5.51, 12.28, 21.92], [1.95, 12.64, 21.92], [0.0, 7.12, 22.21], [3.55, 10.68, 22.21], [1.6, 9.08, 22.5], [5.15, 8.72, 22.5], [0.04, 13.84, 24.73], [3.6, 11.08, 24.73], [3.44, 7.15, 24.73], [6.99, 10.66, 24.73], [5.29, 8.88, 26.89], [1.68, 9.01, 26.87], [3.53, 10.69, 27.24], [-0.02, 7.16, 27.22], [1.81, 12.62, 27.63], [5.34, 12.52, 27.6], [7.06, 7.81, 29.83], [3.5, 9.9, 29.69], [3.58, 13.95, 30.19], [0.02, 10.66, 29.22], [5.43, 11.73, 31.64], [1.69, 11.78, 31.65], [3.54, 10.27, 32.26], [3.57, 13.05, 46.23], [0.03, 13.04, 44.67], [3.59, 0.23, 44.98], [5.69, 0.23, 45.11], [1.47, 0.23, 45.09], [3.57, 13.05, 43.49], [-0.02, 13.05, 42.83], [3.55, 13.05, 41.36], [-0.0, 0.23, 41.28], [2.02, 0.23, 41.42], [5.08, 0.23, 41.4], [0.0, 13.05, 39.83], [3.55, 13.05, 39.34], [0.0, 13.17, 37.85], [3.56, 0.22, 37.94], [5.54, 0.26, 37.87], [1.57, 0.26, 37.87], [3.56, 13.11, 36.4], [-0.0, 12.81, 35.94], [3.56, 13.23, 34.45], [0.0, 0.1, 34.48], [1.96, 0.22, 34.55], [5.15, 0.22, 34.55], [-0.01, 13.09, 32.87], [3.57, 1.65, 46.23], [0.03, 1.65, 44.67], [3.59, 3.08, 44.98], [5.69, 3.07, 45.11], [1.47, 3.07, 45.09], [3.57, 1.65, 43.49], [-0.02, 1.66, 42.83], [3.55, 1.66, 41.36], [-0.0, 3.08, 41.28], [2.02, 3.08, 41.42], [5.08, 3.08, 41.4], [0.0, 1.66, 39.83], [3.55, 1.66, 39.34], [0.0, 1.58, 37.79], [3.56, 3.17, 37.81], [5.62, 3.11, 37.84], [1.49, 3.11, 37.83], [3.56, 1.61, 36.44], [0.0, 1.76, 35.82], [3.55, 1.59, 34.51], [-0.0, 3.05, 34.27], [1.99, 3.01, 34.4], [5.11, 3.02, 34.38], [-0.0, 1.59, 33.06], [3.57, 4.5, 46.23], [0.03, 4.49, 44.67], [3.59, 5.93, 44.98], [5.69, 5.92, 45.11], [1.47, 5.92, 45.09], [3.57, 4.5, 43.49], [-0.02, 4.51, 42.83], [3.55, 4.51, 41.36], [-0.0, 5.93, 41.28], [2.02, 5.93, 41.42], [5.08, 5.93, 41.4], [0.0, 4.51, 39.83], [3.55, 4.51, 39.34], [0.0, 4.57, 37.78], [3.56, 5.82, 37.84], [5.58, 5.93, 37.83], [1.53, 5.93, 37.82], [3.55, 4.54, 36.24], [0.0, 4.54, 35.8], [3.55, 4.27, 34.2], [-0.01, 6.03, 34.34], [2.14, 5.91, 34.09], [4.97, 5.9, 34.09], [0.02, 4.45, 32.96], [3.57, 7.35, 46.23], [0.03, 7.34, 44.67], [3.59, 8.77, 44.98], [5.69, 8.77, 45.11], [1.47, 8.77, 45.09], [3.57, 7.35, 43.49], [-0.02, 7.36, 42.83], [3.55, 7.35, 41.36], [-0.0, 8.78, 41.28], [2.02, 8.77, 41.42], [5.08, 8.77, 41.4], [0.0, 7.35, 39.83], [3.55, 7.35, 39.34], [0.0, 7.37, 37.82], [3.56, 8.9, 37.83], [5.57, 8.79, 37.82], [1.54, 8.79, 37.81], [3.56, 7.35, 36.38], [-0.0, 7.39, 35.83], [3.56, 7.42, 34.52], [0.0, 8.61, 34.17], [2.01, 8.71, 34.23], [5.1, 8.72, 34.23], [-0.01, 7.22, 32.6], [3.57, 10.2, 46.23], [0.03, 10.19, 44.67], [3.59, 11.62, 44.98], [5.69, 11.62, 45.11], [1.47, 11.62, 45.09], [3.57, 10.2, 43.49], [-0.02, 10.2, 42.83], [3.55, 10.2, 41.36], [-0.0, 11.63, 41.28], [2.02, 11.62, 41.42], [5.08, 11.62, 41.4], [0.0, 10.2, 39.83], [3.55, 10.2, 39.34], [0.0, 10.15, 37.76], [3.56, 11.54, 37.8], [5.62, 11.6, 37.86], [1.49, 11.6, 37.86], [3.55, 10.23, 36.21], [0.0, 10.11, 35.74], [3.55, 10.08, 34.15], [-0.0, 11.63, 34.38], [2.09, 11.72, 34.21], [5.02, 11.71, 34.2], [0.0, 10.25, 32.92]], "largest_force_eV_per_A": 0.138}, "notes_on_the_results": {"warnings": ["Alone, the slab of Sr₃SiO has states deep in its gap, as a face that isn't fully reconstructed does. Its bare levels, the dipole and the work may therefore be far from a real surface's, and so may the line-up where the crystals hardly bond.", "The Fermi level has reached r²SCAN's own valence band, whose carriers hold it back, so the barriers are less sure. The edges are read just behind the relaxed atoms.", "A negative barrier's size isn't reliable, since the edges were corrected after the charge had settled, and the k-mesh misses the band's extremum. It means that there is little or no barrier, and that the other is about the gap.", "The crystals have begun to react or mix, and the values include that. These atoms have lost at least half of their shortest bonds to their own crystal, and are bonded to the other: 1 Sr of Sr₃SiO (from O to O).", "The joined cell is the search's own, and wasn't started again from the lower bare film, so it may not be the lowest. A lower one would have a higher work, and could have another line-up and dipole.", "The comparison with measurements had each search's own bare slabs and joined cell, so it doesn't test a work that is found this way."]}, "run_times": ["structure search with the learned potential PET-MAD and D3 (220 atoms): 644 s on 16 vCPUs (AMD EPYC).", "r²SCAN+rVV10 potentials and edges of a bulk crystal in our DFT code (20 atoms): 8 s on 16 vCPUs (AMD EPYC).", "HSE06 band edges of a bulk crystal in our DFT code (20 atoms): 11 s on 60 vCPUs (AMD EPYC).", "r²SCAN+rVV10 relaxation of a slab in our DFT code, 5 runs (100 to 220 atoms): 220 to 3,740 s each on 16 vCPUs (Intel Xeon).", "r²SCAN+rVV10 single point of a slab in our DFT code (220 atoms): 339 s on 60 vCPUs (AMD EPYC).", "r²SCAN+rVV10 single point of a slab in our DFT code, 2 runs (100 to 120 atoms): 183 to 193 s each on 16 vCPUs (Intel Xeon).", "r²SCAN+rVV10 relaxation of the film that starts from the table's slab in our DFT code (120 atoms): 388 s on 16 vCPUs (Intel Xeon).", "r²SCAN+rVV10 single point of the film that starts from the table's slab in our DFT code (120 atoms): 156 s on 16 vCPUs (Intel Xeon).", "HSE06 band edges of Sr₃SiO, at listed points and over the zone, in our DFT code (20 atoms): 14 s on 16 vCPUs (Intel Xeon)."]}